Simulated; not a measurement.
{"material": "P4₁2₁2 SiO₂(001) on R-3m NaN₃(01-12)", "family": "junctions of semiconductors and insulators", "design": {"substrate": "NaN3", "film": "SiO2 P4_12_12", "fit": 1}, "method": "One abrupt interface between two stoichiometric slabs in vacuum, at 0 K, with the film strained to the substrate. Indices are on the axes of each space group's standard setting. Each crystal was relaxed beforehand in r²SCAN+rVV10 in VASP. The learned potential PET-MAD ranked its faces and endings, and with D3 chose the arrangement, and but for magnetic metals and some other magnets set the film's thinning and inner displacements and each slab's far face, which DFT holds as they are. r²SCAN+rVV10 in our DFT code (PAW, 480 eV, dipole correction) relaxed up to 6 Å on each side of the interface, and the same atoms of each slab alone, for up to three pairs of endings. The values are those of the pair with the highest work of separation less the cost of its two cuts, which is the potential's less what the bare slabs gain in DFT. Band edges are those of the unstrained bulk crystals in HSE06, plus any spin–orbit shift from r²SCAN in VASP, lined up by the atoms' potentials in each slab's middle, and followed to the interface along any field there.", "check_against_measurements": {"summary": "The valence offsets were compared with published measurements on 103 pairs, whatever face was measured, and the conduction offsets on 40, many of them derived from measured gaps. They were 0.91 and 0.93 eV off (root mean square). Half of the valence offsets were within 0.38 eV, but 19 missed by over 1 eV, and the worst by 3.9 eV. Sorted afterwards, those with a face that is said to be made neutral by a partly filled plane, or with a warning of a field, did no better than predicting no change, and those with a gap of over 6 eV were about 1.2 eV off. The work and the dipole are unchecked. About a fifth of the library was added after this comparison: most of its magnets, ordered alloys and semimetals, every crystal of over 24 atoms, and those with Pr, Nd or a noble gas.", "properties": {"valence offset": {"bar": "missed, with a mean error in a change of 0.92 eV, against a bar of 0.35 and 1.76 for predicting no change", "least_change_taken_as_resolved": "0.95 eV"}, "conduction offset": {"bar": "missed, with a mean error in a change of 0.70 eV, against a bar of 0.35 and 1.42 for predicting no change", "least_change_taken_as_resolved": "0.95 eV"}}}, "known_limit": "Our DFT code often warns that a k-mesh, which is shifted off Γ, lacks the crystal's symmetry. For 107 bulk crystals with that warning, the HSE06 gaps were within 0.1 eV of VASP's. Its effect on the slabs is untested.", "warnings": ["Nothing tests how far the two crystals would react in time, or whether this interface could be grown. Other faces, endings or oxygen contents can give very different values."], "caution": "Some of these results are doubtful; see the notes after them.", "substrate": {"formula": "NaN3", "space_group": "R-3m", "lattice_lengths_A": [3.551, 3.551, 15.253], "face": "(01-12)", "cells_in_the_ending": 1, "outer_planes_before_relaxing": "N, NaN at 0.4 Å, N at 0.9 Å, N at 2.9 Å", "on_the_relaxed_bare_face": "each element's outermost atom lies at a depth of 0.0 Å for N and 0.3 Å for Na", "hse06_gap_eV": 5.24, "r2scan_rvv10_gap_without_spin_orbit_coupling_eV": 4.34, "spin_orbit_coupling_included": false, "bare_ionisation_energy_eV": 5.93, "bare_electron_affinity_eV": 0.69}, "film": {"formula": "SiO2", "space_group": "P4_12_12", "lattice_lengths_A": [4.954, 4.954, 6.855], "face": "(001)", "cells_in_the_ending": 1, "outer_planes_before_relaxing": "O, Si at 1.3 Å, O at 1.7 Å, O at 2.5 Å", "on_the_relaxed_bare_face": "each element's outermost atom lies at a depth of 0.0 Å for O and 1.4 Å for Si", "note": "The lattice lengths are the unstrained crystal's, and the bare levels the strained film's.", "hse06_gap_eV": 7.56, "r2scan_rvv10_gap_without_spin_orbit_coupling_eV": 6.27, "spin_orbit_coupling_included": false, "bare_ionisation_energy_eV": 10.93, "bare_electron_affinity_eV": 3.38}, "fit": "3 cells of SiO₂(001) on 4 of NaN₃(01-12), with [110] along [2-1-10], in 77.9 Å² and 211 atoms; the film is strained by +4.3% and +1.4% in the plane and −1.3% along its normal", "values": {"valence_offset_eV": -2.18, "conduction_offset_eV": 0.14, "work_of_separation_J_per_m2": 1.18, "shortest_distance_across_A": 1.78, "interface_dipole_eV": 2.82, "alignment": "between types I and II, as the two conduction edges are nearly level"}, "standard_errors": {}, "definitions": {"valence_offset_eV": "The film's valence edge less the substrate's.", "conduction_offset_eV": "The film's conduction edge less the substrate's.", "work_of_separation_J_per_m2": "The energy to part the interface into two relaxed slabs, with the film still strained.", "shortest_distance_across_A": "The shortest distance between an atom of the substrate and one of the film.", "interface_dipole_eV": "How far joining raises the film's levels against the substrate's, from where a common vacuum level puts them."}, "search": ["the learned potential PET-MAD, with D3's dispersion, relaxed 32 placings of 2 pairs of endings, and has a work of separation of 1.19 J/m² for this one", "NaN₃ ends, before relaxing and in one cell of its face, in N, NaN at 0.4 Å, N at 0.9 Å, N at 2.9 Å", "SiO₂ ends, before relaxing and in one cell of its face, in O, Si at 1.3 Å, O at 1.7 Å, O at 2.5 Å", "SiO₂ is chiral, and the search may have laid it in either hand"], "other_endings": ["in the same DFT with SiO₂ ending in O, Si at 0.4 Å, O at 0.9 Å, O at 1.7 Å, which ranks 0.07 J/m² behind: valence offset −1.40 eV, conduction offset +0.92 eV, dipole +2.11 eV and work of separation 0.52 J/m², with a bare ionisation energy of 9.44 eV for SiO₂ and Si–N nearest across (its joined cell's furthest atom, of O, moved 2.66 Å; less sure, for a rearranged joined cell and a rearranged bare slab)"], "bonding": "shortest distance across 1.78 Å (Si–N, the film's atom first); contacts within 1.17 times their covalent radii and 0.7 Å of both atoms' shortest: Si–N 2.6 per nm² at 1.78–1.87 Å, O–Na 3.9 per nm² at 2.13–2.26 Å", "structure": {"cell_A": [[-7.103, 0.0, 0.0], [-3.551, -10.964, 0.0], [0.0, 0.0, 51.2]], "symbols": "N Na N N N Na N N N Na N N N Na N N N Na N N N Na N N N Na N N N Na N N N Na N N N Na N N N Na N N N Na N N N Na N N N Na N N N Na N N N Na N N N Na N N N Na N N N Na N N N Na N N N Na N N N Na N N N Na N N N Na N N N Na N N N Na N N N Na N N N Na N N O Si O O Si O O Si O O Si O O Si O O Si O O Si O O Si O O Si O O Si O O Si O O Si O O Si O O Si O O Si O O Si O O Si O O Si O O Si O O Si O O Si O O Si O O Si O O Si O O Si O O Si O O Si O O Si O O Si O O Si O O Si O O Si O O Si O", "substrate_atoms": 112, "positions_from_the_learned_potential_A": [[-5.34, -3.12, 6.84], [-7.11, -1.53, 7.18], [-5.34, -4.25, 7.13], [-5.33, -5.39, 7.43], [-7.11, -1.91, 9.62], [-5.33, -0.27, 9.95], [-7.11, -3.02, 10.0], [-7.1, -4.12, 10.39], [-5.33, -0.77, 12.39], [-7.1, -4.6, 12.83], [-5.33, -1.86, 12.83], [-5.33, -2.95, 13.28], [-7.1, -5.1, 15.25], [-5.33, -3.45, 15.69], [-7.1, -0.71, 15.69], [-7.1, -1.8, 16.13], [-5.33, -3.95, 18.1], [-7.1, -2.3, 18.54], [-5.33, -5.04, 18.54], [-5.33, -0.65, 18.98], [-7.08, -2.89, 21.02], [-5.31, -1.16, 21.49], [-7.16, -3.94, 21.54], [-7.24, -4.98, 22.06], [-5.19, -1.5, 23.95], [-7.43, -5.06, 24.71], [-5.36, -2.61, 24.28], [-5.52, -3.71, 24.6], [-1.79, -3.12, 6.84], [-3.56, -1.53, 7.18], [-1.79, -4.25, 7.13], [-1.78, -5.39, 7.43], [-3.56, -1.91, 9.62], [-1.78, -0.27, 9.95], [-3.56, -3.02, 10.0], [-3.55, -4.12, 10.39], [-1.78, -0.77, 12.39], [-3.55, -4.6, 12.83], [-1.78, -1.86, 12.83], [-1.78, -2.95, 13.28], [-3.55, -5.1, 15.25], [-1.78, -3.45, 15.69], [-3.55, -0.71, 15.69], [-3.55, -1.8, 16.13], [-1.78, -3.95, 18.1], [-3.55, -2.3, 18.54], [-1.78, -5.04, 18.54], [-1.78, -0.65, 18.98], [-3.6, -2.9, 20.93], [-1.76, -1.14, 21.36], [-3.62, -3.95, 21.45], [-3.63, -4.99, 21.99], [-2.1, -2.2, 23.48], [-4.42, -5.79, 24.45], [-2.19, -2.84, 24.41], [-2.28, -3.5, 25.43], [-5.34, -8.6, 6.84], [-7.11, -7.02, 7.18], [-5.34, -9.73, 7.13], [-5.33, -10.87, 7.43], [-7.11, -7.39, 9.62], [-5.33, -5.76, 9.95], [-7.11, -8.5, 10.0], [-7.1, -9.61, 10.39], [-5.33, -6.25, 12.39], [-7.1, -10.08, 12.83], [-5.33, -7.34, 12.83], [-5.33, -8.44, 13.28], [-7.1, -10.58, 15.25], [-5.33, -8.93, 15.69], [-7.1, -6.19, 15.69], [-7.1, -7.29, 16.13], [-5.33, -9.43, 18.1], [-7.1, -7.78, 18.54], [-5.33, -10.52, 18.54], [-5.33, -6.14, 18.98], [-7.14, -8.31, 20.96], [-5.36, -6.69, 21.37], [-7.1, -9.37, 21.46], [-7.07, -10.43, 21.97], [-4.76, -7.82, 23.28], [-3.41, -0.1, 24.5], [-4.97, -8.74, 23.97], [-5.16, -9.65, 24.68], [-8.89, -8.6, 6.84], [-3.56, -7.02, 7.18], [-8.89, -9.73, 7.13], [-8.88, -10.87, 7.43], [-3.56, -7.39, 9.62], [-8.88, -5.76, 9.95], [-3.56, -8.5, 10.0], [-3.55, -9.61, 10.39], [-8.88, -6.25, 12.39], [-3.55, -10.08, 12.83], [-8.88, -7.34, 12.83], [-8.88, -8.44, 13.28], [-3.55, -10.58, 15.25], [-8.88, -8.93, 15.69], [-3.55, -6.19, 15.69], [-3.55, -7.29, 16.13], [-8.88, -9.43, 18.1], [-3.55, -7.78, 18.54], [-8.88, -10.52, 18.54], [-8.88, -6.14, 18.98], [-3.41, -8.43, 20.78], [-8.95, -6.66, 21.42], [-3.46, -9.47, 21.32], [-3.52, -10.5, 21.89], [-8.85, -7.41, 23.89], [-6.89, -0.13, 24.91], [-8.7, -8.3, 24.58], [-8.56, -9.28, 25.28], [-7.11, -1.34, 44.36], [-6.01, -2.01, 43.58], [-8.08, -5.12, 43.3], [-6.17, -3.37, 42.72], [-7.4, -4.23, 42.13], [-1.42, -3.22, 41.56], [-6.87, -5.16, 40.94], [-2.39, -2.7, 40.38], [-6.89, -0.26, 39.9], [-1.51, -2.13, 39.15], [-7.4, -1.18, 38.68], [-6.19, -2.15, 38.21], [-0.78, -0.24, 37.46], [-5.27, -2.66, 36.99], [-7.89, -5.09, 36.51], [-6.19, -3.19, 35.76], [-7.41, -4.14, 35.29], [-1.52, -3.17, 34.82], [-6.93, -5.08, 34.07], [-2.44, -2.66, 33.6], [-6.91, -0.24, 33.12], [-1.51, -2.13, 32.38], [-7.4, -1.18, 31.91], [-6.18, -2.1, 31.35], [-0.8, -0.24, 30.7], [-5.29, -2.71, 30.13], [-7.92, -5.11, 29.89], [-6.21, -3.36, 28.97], [-7.45, -4.3, 28.58], [-1.59, -3.39, 28.07], [-7.09, -5.35, 27.42], [-1.76, -2.35, 26.84], [-0.55, -1.58, 26.29], [-7.11, -8.64, 44.36], [-6.01, -9.32, 43.58], [-4.53, -1.47, 43.3], [-6.17, -10.68, 42.72], [-3.85, -0.57, 42.13], [-8.53, -10.53, 41.56], [-3.32, -1.5, 40.94], [-9.49, -10.01, 40.38], [-6.89, -7.57, 39.9], [-8.61, -9.44, 39.15], [-7.4, -8.49, 38.68], [-6.19, -9.46, 38.21], [-7.88, -7.55, 37.46], [-5.27, -9.97, 36.99], [-4.34, -1.43, 36.51], [-6.19, -10.49, 35.76], [-3.86, -0.48, 35.29], [-8.62, -10.48, 34.82], [-3.38, -1.43, 34.07], [-9.54, -9.96, 33.6], [-6.91, -7.54, 33.12], [-8.61, -9.44, 32.38], [-7.4, -8.49, 31.91], [-6.18, -9.41, 31.38], [-7.95, -7.6, 30.68], [-5.28, -10.0, 30.18], [-4.44, -1.51, 29.45], [-6.19, -10.59, 28.98], [-3.75, -0.59, 28.32], [-8.37, -10.54, 27.61], [-3.13, -1.48, 27.12], [-8.59, -9.05, 27.07], [-7.49, -7.98, 27.47], [-3.56, -4.99, 44.36], [-2.46, -5.67, 43.58], [-4.53, -8.78, 43.3], [-2.62, -7.02, 42.72], [-3.85, -7.88, 42.13], [-4.97, -6.87, 41.56], [-3.32, -8.81, 40.94], [-5.94, -6.35, 40.38], [-3.34, -3.92, 39.9], [-5.06, -5.79, 39.15], [-3.85, -4.84, 38.68], [-2.64, -5.8, 38.21], [-4.33, -3.89, 37.46], [-8.82, -6.32, 36.99], [-4.34, -8.74, 36.51], [-2.64, -6.84, 35.76], [-3.86, -7.79, 35.29], [-5.07, -6.83, 34.82], [-3.38, -8.74, 34.07], [-5.99, -6.31, 33.6], [-3.36, -3.89, 33.12], [-5.06, -5.79, 32.38], [-3.85, -4.84, 31.91], [-2.63, -5.83, 31.56], [-4.31, -3.88, 30.68], [-8.88, -6.33, 30.3], [-4.32, -8.83, 29.61], [-2.8, -6.71, 29.12], [-3.83, -7.78, 28.5], [-5.08, -7.0, 27.87], [-3.0, -8.56, 27.33], [-6.43, -6.79, 26.97], [-6.22, -6.76, 25.43]], "relaxed_positions_A": [[-5.34, -3.12, 6.84], [-7.11, -1.53, 7.18], [-5.34, -4.25, 7.13], [-5.33, -5.39, 7.43], [-7.11, -1.91, 9.62], [-5.33, -0.27, 9.95], [-7.11, -3.02, 10.0], [-7.1, -4.12, 10.39], [-5.33, -0.77, 12.39], [-7.1, -4.6, 12.83], [-5.33, -1.86, 12.83], [-5.33, -2.95, 13.28], [-7.1, -5.1, 15.25], [-5.33, -3.45, 15.69], [-7.1, -0.71, 15.69], [-7.1, -1.8, 16.13], [-5.33, -3.95, 18.1], [-7.1, -2.3, 18.54], [-5.33, -5.04, 18.54], [-5.33, -0.65, 18.98], [-7.04, -2.9, 21.02], [-5.29, -1.16, 21.48], [-7.14, -3.96, 21.51], [-7.24, -5.02, 22.0], [-5.18, -1.45, 23.97], [-7.51, -5.1, 24.53], [-5.41, -2.58, 24.23], [-5.64, -3.69, 24.47], [-1.79, -3.12, 6.84], [-3.56, -1.53, 7.18], [-1.79, -4.25, 7.13], [-1.78, -5.39, 7.43], [-3.56, -1.91, 9.62], [-1.78, -0.27, 9.95], [-3.56, -3.02, 10.0], [-3.55, -4.12, 10.39], [-1.78, -0.77, 12.39], [-3.55, -4.6, 12.83], [-1.78, -1.86, 12.83], [-1.78, -2.95, 13.28], [-3.55, -5.1, 15.25], [-1.78, -3.45, 15.69], [-3.55, -0.71, 15.69], [-3.55, -1.8, 16.13], [-1.78, -3.95, 18.1], [-3.55, -2.3, 18.54], [-1.78, -5.04, 18.54], [-1.78, -0.65, 18.98], [-3.58, -2.93, 20.95], [-1.73, -1.16, 21.34], [-3.6, -3.97, 21.5], [-3.61, -5.0, 22.06], [-2.05, -2.25, 23.45], [-4.49, -5.74, 24.42], [-2.2, -2.84, 24.41], [-2.32, -3.44, 25.45], [-5.34, -8.6, 6.84], [-7.11, -7.02, 7.18], [-5.34, -9.73, 7.13], [-5.33, -10.87, 7.43], [-7.11, -7.39, 9.62], [-5.33, -5.76, 9.95], [-7.11, -8.5, 10.0], [-7.1, -9.61, 10.39], [-5.33, -6.25, 12.39], [-7.1, -10.08, 12.83], [-5.33, -7.34, 12.83], [-5.33, -8.44, 13.28], [-7.1, -10.58, 15.25], [-5.33, -8.93, 15.69], [-7.1, -6.19, 15.69], [-7.1, -7.29, 16.13], [-5.33, -9.43, 18.1], [-7.1, -7.78, 18.54], [-5.33, -10.52, 18.54], [-5.33, -6.14, 18.98], [-7.13, -8.33, 20.96], [-5.31, -6.74, 21.38], [-7.08, -9.39, 21.46], [-7.04, -10.45, 21.96], [-4.68, -7.84, 23.36], [-3.39, -0.06, 24.4], [-4.94, -8.73, 24.07], [-5.18, -9.62, 24.79], [-8.89, -8.6, 6.84], [-3.56, -7.02, 7.18], [-8.89, -9.73, 7.13], [-8.88, -10.87, 7.43], [-3.56, -7.39, 9.62], [-8.88, -5.76, 9.95], [-3.56, -8.5, 10.0], [-3.55, -9.61, 10.39], [-8.88, -6.25, 12.39], [-3.55, -10.08, 12.83], [-8.88, -7.34, 12.83], [-8.88, -8.44, 13.28], [-3.55, -10.58, 15.25], [-8.88, -8.93, 15.69], [-3.55, -6.19, 15.69], [-3.55, -7.29, 16.13], [-8.88, -9.43, 18.1], [-3.55, -7.78, 18.54], [-8.88, -10.52, 18.54], [-8.88, -6.14, 18.98], [-3.43, -8.44, 20.78], [-8.95, -6.68, 21.38], [-3.47, -9.47, 21.34], [-3.51, -10.49, 21.91], [-8.77, -7.43, 23.81], [-6.89, -0.1, 24.97], [-8.66, -8.29, 24.54], [-8.55, -9.24, 25.28], [-7.13, -1.3, 44.36], [-6.03, -1.98, 43.58], [-8.09, -5.09, 43.3], [-6.18, -3.34, 42.72], [-7.42, -4.2, 42.14], [-1.44, -3.19, 41.56], [-6.88, -5.13, 40.94], [-2.4, -2.66, 40.39], [-6.9, -0.23, 39.91], [-1.53, -2.1, 39.15], [-7.41, -1.15, 38.68], [-6.2, -2.12, 38.21], [-0.79, -0.21, 37.46], [-5.28, -2.63, 36.99], [-7.91, -5.05, 36.51], [-6.2, -3.15, 35.77], [-7.42, -4.11, 35.3], [-1.53, -3.14, 34.83], [-6.94, -5.05, 34.08], [-2.45, -2.62, 33.6], [-6.93, -0.2, 33.13], [-1.53, -2.1, 32.38], [-7.41, -1.15, 31.91], [-6.19, -2.08, 31.37], [-0.81, -0.2, 30.71], [-5.31, -2.67, 30.14], [-7.93, -5.07, 29.92], [-6.23, -3.32, 28.99], [-7.47, -4.28, 28.6], [-1.61, -3.39, 28.08], [-7.08, -5.34, 27.46], [-1.78, -2.34, 26.86], [-0.57, -1.55, 26.33], [-7.13, -8.61, 44.36], [-6.03, -9.29, 43.58], [-4.54, -1.44, 43.3], [-6.18, -10.65, 42.72], [-3.87, -0.54, 42.14], [-8.54, -10.5, 41.56], [-3.33, -1.47, 40.94], [-9.51, -9.97, 40.39], [-6.9, -7.54, 39.91], [-8.63, -9.41, 39.15], [-7.41, -8.46, 38.68], [-6.2, -9.43, 38.21], [-7.9, -7.52, 37.46], [-5.28, -9.94, 36.99], [-4.35, -1.4, 36.51], [-6.2, -10.46, 35.77], [-3.87, -0.45, 35.3], [-8.63, -10.45, 34.83], [-3.39, -1.4, 34.08], [-9.55, -9.93, 33.6], [-6.93, -7.51, 33.13], [-8.63, -9.41, 32.38], [-7.41, -8.46, 31.91], [-6.19, -9.38, 31.38], [-7.98, -7.57, 30.68], [-5.29, -9.97, 30.17], [-4.46, -1.46, 29.48], [-6.21, -10.57, 28.99], [-3.77, -0.56, 28.33], [-8.38, -10.52, 27.61], [-3.15, -1.48, 27.16], [-8.58, -9.03, 27.05], [-7.47, -7.96, 27.48], [-3.58, -4.96, 44.36], [-2.47, -5.64, 43.58], [-4.54, -8.75, 43.3], [-2.63, -6.99, 42.72], [-3.87, -7.85, 42.14], [-4.99, -6.84, 41.56], [-3.33, -8.78, 40.94], [-5.96, -6.32, 40.39], [-3.35, -3.89, 39.91], [-5.08, -5.76, 39.15], [-3.86, -4.81, 38.68], [-2.65, -5.77, 38.21], [-4.34, -3.86, 37.46], [-8.83, -6.29, 36.99], [-4.35, -8.71, 36.51], [-2.65, -6.81, 35.77], [-3.87, -7.76, 35.3], [-5.08, -6.8, 34.83], [-3.39, -8.71, 34.08], [-6.0, -6.28, 33.6], [-3.38, -3.86, 33.13], [-5.08, -5.76, 32.38], [-3.86, -4.81, 31.91], [-2.66, -5.82, 31.57], [-4.32, -3.84, 30.69], [-8.9, -6.3, 30.31], [-4.34, -8.8, 29.6], [-2.81, -6.68, 29.12], [-3.84, -7.75, 28.48], [-5.06, -6.98, 27.81], [-2.98, -8.54, 27.33], [-6.44, -6.76, 26.96], [-6.29, -6.7, 25.41]], "largest_force_eV_per_A": 0.049}, "notes_on_the_results": {"warnings": ["Alone, the slab of SiO₂ has states deep in its gap, as a face that isn't fully reconstructed does. Its bare levels, the dipole and the work may therefore be far from a real surface's, and so may the line-up where the crystals hardly bond.", "The joined cell has rearranged, moving an atom of O in SiO₂ by 2.6 Å, and another search could end elsewhere.", "Alone, the slab of SiO₂ has rearranged, moving an atom of O by 2.5 Å. Its bare levels are that slab's, and the work is measured against it."]}, "run_times": ["structure search with the learned potential PET-MAD and D3 (211 atoms): 570 s on 16 vCPUs (Intel Xeon).", "r²SCAN+rVV10 potentials and edges of a bulk crystal in our DFT code, 2 runs (4 to 12 atoms): 3 to 4 s each on 16 vCPUs (AMD EPYC).", "HSE06 band edges of a bulk crystal in our DFT code, 2 runs (4 to 12 atoms): 7 to 8 s each on 16 vCPUs (AMD EPYC).", "r²SCAN+rVV10 relaxation of a slab in our DFT code, 5 runs (99 to 211 atoms): 73 to 914 s each on 16 vCPUs (AMD EPYC, Intel Xeon).", "r²SCAN+rVV10 single point of a slab in our DFT code, 5 runs (99 to 211 atoms): 44 to 211 s each on 16 vCPUs (AMD EPYC, Intel Xeon)."]}